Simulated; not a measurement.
{"formula": "Sc4Ni2AlGe4", "space_group": "C2/m", "property": "orbital make-up of the electronic states", "method": {"name": "r²SCAN, with Löwdin's projections of the states", "program": "our DFT code", "known_error": "In our tests on 61 crystals, our DFT code and VASP agreed within 0.05 eV on a centre and 1 point on a share nine times in ten, but another choice of orbitals often changes a share by 10 to 60% of itself, and typically moves a centre by 0.1 eV, or by 0.3 for an early metal's d and 0.7 for a metal's p."}, "notes": ["Our DFT code projects the states on free atoms' orbitals, made orthogonal by Löwdin's method, and our own script averages over energy, so counts and shares are approximate.", "A shell's centre is the mean energy of the middle 80% of its filled states, over all its element's atoms, and its marks are the means around their 10% and 90% points. Its count includes its share of the bonds, so a formally empty shell has one too.", "Energies are from the Fermi level, and states are counted down to −12 eV, or −17 for Sc 3d, Al 3p, Ge 4s and Ge 4p. A shell may have gaps between its marks, so its centre is a mean and needn't be a level. Weight in a distant band can pull a mark far out, and the centre too.", "Densities of states are of both spins, and are converged to about 5%, except beside narrow peaks and in dips. Those at the Fermi level are averaged over about 0.1 eV, so beside a steep edge they take in its tail.", "The rest of the states lies in shells that aren't named, such as most elements' outer s, or in no orbital, as between the atoms. Most metals' empty p shells aren't projected on, so their neighbours' counts and shares take in part of that weight.", "The d shell of Sc is wide enough to take in part of the neighbours' states, so its weight in the filled states and at the Fermi level can be too high."], "values": {"filled_shells": {"Sc 3d": {"electrons_per_atom": 1.9, "centre_eV": -2.1, "lower_mark_eV": -6.4, "upper_mark_eV": -0.3}, "Ni 3d": {"electrons_per_atom": 8.9, "centre_eV": -2.04, "lower_mark_eV": -3.4, "upper_mark_eV": -0.8}, "Al 3p": {"electrons_per_atom": 2.3, "centre_eV": -3.55, "lower_mark_eV": -9.4, "upper_mark_eV": -0.9}, "Ge 4s": {"electrons_per_atom": 1.4, "centre_eV": -9.2, "lower_mark_eV": -11.0, "upper_mark_eV": -5.1}, "Ge 4p": {"electrons_per_atom": 3.3, "centre_eV": -3.25, "lower_mark_eV": -5.9, "upper_mark_eV": -1.0}}, "states_at_the_fermi_level_per_eV_per_atom": 0.33, "mean_states_per_eV_per_atom_in_ranges_from_the_fermi_level": {"−1.5 to 0 eV": 0.67, "−0.3 to 0 eV": 0.56, "0 to 0.3 eV": 0.28, "0 to 1.5 eV": 0.54}, "shares_at_the_fermi_level_percent": {"Sc 3d": 46, "Ni 3d": 26, "Ge 4p": 20, "Al 3p": 3, "Ge 4s": 1, "the rest": 5}, "states_at_the_fermi_level_per_eV_per_atom_of_its_element": {"Sc 3d": 0.41, "Ni 3d": 0.46, "Al 3p": 0.11, "Ge 4s": 0.007, "Ge 4p": 0.18}}, "structure": {"cell": {"a": 14.531, "b": 3.996, "c": 6.64, "beta": 107.62}, "sites": [["Sc", "4i", 0.3446, 0, 0.0675], ["Sc", "4i", 0.4131, 0, 0.6168], ["Ni", "4i", 0.2224, 0, 0.6243], ["Al", "2a", 0, 0, 0], ["Ge", "4i", 0.0668, 0, 0.668], ["Ge", "4i", 0.192, 0, 0.2427]], "relaxed_in": "r²SCAN", "starting_structure": "a guess, made by putting other elements into a structure that a learned potential had relaxed, and scaling its cell"}, "ground_state": {"method": "r²SCAN", "program": "our DFT code", "energy_above_hull_meV_per_atom": 25, "magnetic_order": "none"}, "notes_on_the_results": {"notes": ["Within 1.5 eV of the Fermi level the density of states, per eV and atom and averaged over about 0.1 eV, is highest (0.97) at +1.35 eV. Within 1.5 eV of the Fermi level it is lowest (0.28) at +0.40 eV."]}, "run_times": {"this_property": ["Our DFT code, r²SCAN single point with density of states (11 atoms, 486 k-points, 3,179-point k-mesh for the density of states): 47 s on 16 vCPUs (AMD EPYC)."]}}